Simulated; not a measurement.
{"material": "amorphous Ge₃₈Si₁₆S₂₉.₄Te₁₆.₆", "family": "chalcogenide glasses", "design": {"Ge": 38, "As": 0, "Sb": 0, "Si": 16, "Ga": 0, "chalcogens": {"S": 64, "Te": 36}}, "nominal_atomic_percent": {"Ge": 38, "Si": 16, "S": 29.44, "Te": 16.56}, "method": "One small cell of this glass, which a learned potential quenched from the melt. r²SCAN-D3 in the DFT code relaxed the atoms without spin, in a cell whose volume the potential had set, and HSE06 was run on the result. A gap lies between a cell's highest filled and lowest empty levels at Γ. The gap without tail states leaves about four orbitals per hundred atoms out of each band. The formation energy is from the elements' crystals, with no correction. The quench is many orders of magnitude faster than any real melt's, and the glass has no hydrogen or pores, so a deposited film may be denser or lighter. This composition may crystallise or unmix when it is really melted. In tests r²SCAN-D3 lowered the potential's resting cells by 20 to 75 meV/atom, so the potential's structures are approximate.", "check_against_measurements": "None of these values has been checked against measurements.", "atoms_in_the_cell": {"Ge": 31, "S": 24, "Si": 13, "Te": 13}, "shows_crystalline_order": false, "formation_energy_ev_per_atom": -0.12, "r2scan_gap_ev": 0.444, "r2scan_gap_without_tail_states_ev": 1.298, "hse06_gap_ev": 0.64, "hse06_gap_without_tail_states_ev": 1.644, "relaxation": {"converged": true, "steps": 11, "energy_change_ev": -2.322, "largest_force_left_ev_per_angstrom": 0.039}, "structure_from_the_learned_potential": {"cubic_cell_side_angstrom": 13.241, "positions_angstrom": {"Ge": [[2.609, 0.833, 5.765], [0.931, 12.679, 7.001], [6.719, 12.737, 5.52], [2.176, 13.176, 10.897], [7.531, 11.651, 3.3], [3.939, 1.912, 9.302], [6.653, 6.815, 4.288], [1.989, 9.446, 11.141], [2.908, 2.786, 7.284], [0.345, 0.231, 9.258], [0.838, 4.105, 7.764], [6.935, 2.545, 1.894], [10.383, 3.752, 8.319], [11.01, 8.964, 11.322], [0.357, 6.553, 8.805], [5.008, 10.348, 13.166], [3.185, 10.214, 9.143], [10.396, 11.002, 6.089], [10.89, 4.472, 12.27], [10.583, 8.826, 0.551], [4.083, 12.522, 9.446], [10.616, 10.927, 2.079], [7.623, 5.888, 9.359], [0.037, 7.988, 10.949], [13.21, 13.235, 0.421], [1.512, 11.463, 12.556], [12.619, 2.509, 9.002], [6.753, 9.88, 1.694], [12.205, 12.845, 5.467], [9.705, 7.467, 9.649], [4.461, 12.639, 6.64]], "S": [[11.773, 5.923, 5.398], [3.179, 11.321, 0.877], [5.257, 8.438, 2.751], [3.562, 6.807, 0.204], [6.497, 2.696, 12.834], [7.369, 1.686, 5.303], [4.872, 7.367, 10.369], [4.638, 3.919, 6.26], [0.35, 7.781, 2.803], [5.259, 0.83, 1.989], [0.275, 6.562, 12.726], [8.658, 6.885, 3.088], [9.681, 8.775, 7.71], [11.517, 5.454, 1.984], [8.304, 11.781, 7.113], [7.101, 6.97, 13.238], [11.303, 5.95, 8.807], [3.294, 3.301, 11.012], [6.169, 8.652, 7.19], [9.382, 10.318, 4.037], [7.092, 9.977, 9.925], [12.695, 2.967, 11.283], [0.974, 4.334, 3.99], [10.524, 2.615, 0.44]], "Si": [[11.595, 1.375, 12.372], [1.821, 10.414, 7.187], [8.385, 8.097, 1.343], [7.847, 9.785, 7.925], [5.121, 1.122, 13.146], [12.881, 4.066, 5.673], [12.322, 7.25, 1.13], [2.969, 1.683, 12.331], [12.848, 5.928, 3.568], [6.474, 2.96, 6.771], [5.297, 9.048, 9.119], [5.369, 6.82, 1.28], [3.932, 8.394, 12.041]], "Te": [[9.04, 13.044, 1.667], [12.907, 12.02, 2.924], [8.103, 4.942, 6.809], [8.849, 3.739, 10.556], [5.291, 4.841, 2.79], [11.857, 11.546, 10.169], [6.54, 1.786, 8.99], [5.939, 12.421, 11.666], [11.265, 2.115, 5.443], [1.52, 1.992, 1.117], [3.488, 10.523, 5.313], [0.127, 8.586, 6.955], [9.957, 0.202, 10.858]]}}, "structure_relaxed_by_dft": {"cubic_cell_side_angstrom": 13.241, "positions_angstrom": {"Ge": [[2.797, 0.781, 5.322], [1.098, 12.857, 6.81], [6.639, 12.69, 5.465], [1.707, 0.074, 11.311], [7.601, 11.518, 3.373], [3.982, 1.809, 9.243], [6.477, 6.67, 4.272], [1.873, 9.582, 11.032], [2.97, 2.577, 7.102], [0.437, 0.339, 9.132], [1.086, 4.091, 7.968], [7.073, 2.629, 1.845], [10.61, 3.775, 8.131], [10.639, 9.214, 11.117], [0.38, 6.715, 8.902], [4.939, 10.387, 13.233], [3.233, 10.608, 9.066], [10.654, 10.981, 6.166], [10.886, 4.316, 12.278], [10.453, 8.734, 0.452], [3.723, 12.744, 10.131], [10.58, 10.816, 2.016], [7.558, 5.563, 9.391], [13.045, 8.126, 11.008], [0.131, 13.215, 0.596], [1.483, 11.327, 12.806], [12.673, 2.578, 9.12], [6.632, 9.813, 1.802], [12.131, 13.068, 5.566], [9.572, 7.249, 9.725], [4.374, 12.414, 6.587]], "S": [[11.767, 5.841, 5.518], [3.218, 11.347, 1.06], [5.166, 8.238, 2.677], [3.582, 6.803, 13.221], [6.474, 2.73, 12.796], [7.428, 1.583, 5.189], [4.845, 7.604, 10.241], [4.703, 3.886, 6.357], [0.087, 7.939, 2.944], [5.467, 0.849, 2.106], [0.234, 6.746, 12.774], [8.545, 6.951, 3.188], [9.546, 8.559, 7.72], [11.646, 5.333, 2.035], [8.387, 11.686, 6.944], [7.127, 6.887, 13.199], [11.422, 5.917, 9.106], [3.325, 3.239, 10.956], [6.055, 8.84, 7.101], [9.513, 10.294, 4.022], [7.146, 10.143, 9.842], [12.78, 2.961, 11.445], [1.259, 4.753, 4.18], [10.561, 2.418, 0.486]], "Si": [[11.764, 1.278, 12.453], [1.852, 10.563, 7.056], [8.285, 8.038, 1.398], [7.837, 9.761, 7.86], [5.088, 1.225, 0.059], [13.168, 4.195, 5.799], [12.226, 7.225, 1.202], [2.919, 1.767, 12.472], [12.836, 5.997, 3.679], [6.55, 2.894, 6.699], [5.293, 9.332, 9.055], [5.354, 6.683, 1.153], [3.857, 8.517, 11.941]], "Te": [[8.832, 12.676, 1.385], [12.826, 11.939, 2.986], [8.064, 4.951, 6.686], [9.092, 3.482, 10.336], [5.16, 4.712, 2.677], [11.924, 11.616, 9.46], [6.525, 1.548, 8.799], [5.849, 12.457, 11.788], [11.538, 2.322, 5.078], [1.642, 1.96, 1.428], [3.281, 10.498, 4.996], [13.227, 8.875, 7.21], [10.21, 13.098, 11.082]]}}, "run_times": ["a learned potential's quench at 0.5 K/ps in LAMMPS, 4 melts to a run, 4 runs (399 to 401 atoms): 5,404 to 6,785 s each on 4 vCPUs (AMD EPYC).", "a learned potential's quench of 6 small cells in LAMMPS (79 atoms): 257 s on 4 vCPUs (AMD EPYC).", "r²SCAN-D3 relaxation, 6 runs (79 to 82 atoms): 77 to 133 s each on 16 vCPUs (AMD EPYC, Intel Xeon).", "r²SCAN-D3 single point, 6 runs (79 to 82 atoms): 7 to 10 s each on 16 vCPUs (AMD EPYC, Intel Xeon).", "HSE06 single point, 6 runs (79 to 82 atoms): 18 to 33 s each on 16 vCPUs (AMD EPYC, Intel Xeon)."]}